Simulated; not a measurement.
{"title": "Diffusion of Ag through NiSi, as an interstitial", "series": ["Ag in silicides, between the sites", "Guests in NiSi, between the sites"], "method": "Plane-wave PAW DFT in our DFT code, in a neutral periodic cell of the ideal crystal, of fixed size, at 0 K, with no zero-point energy or spin–orbit coupling. The learned potential PET-MAD-S 1.6 proposed starting structures, and gives none of the values. r²SCAN relaxed them with quicker settings: a 2×2×2 k-mesh, a smearing of 0.2 eV, coarser grids, larger cores for a host's late metals, and plane waves that fade out around 390 eV. r²SCAN's energies are single points at those structures, on a 6×6×6 mesh (interpolated from a coarser one) with that cutoff at 510 eV and a search for lower electronic and magnetic states, and are extrapolated from a smearing of 0.1 eV to none. PBEsol, RPBE and optB86b-vdW gave single points on the coarse mesh, with spin only where r²SCAN has moments and with those structures stretched to each one's own lattice, and take r²SCAN's correction for the mesh.", "search": "The potential found 28 forms and tried 89 paths between them. r²SCAN then made 28 relaxations, screened the saddles that could matter by single points, and made 15 climbing-image elastic bands, from bent starts. No saddle's vibrations were calculated. The search lets the guest push out a host atom that stays near, but adds no other defect to the ideal crystal. This is diffusion through the perfect lattice, while in a real film grain boundaries are often much faster.", "definitions": "The migration barrier is the highest saddle of the lowest path found on which the guest can travel without end, over the defect's lowest form. The highest saddle over the guest's own element is the solution energy plus the barrier. The guest comes from face-centred cubic Ag. A relaxation volume is by how much the defect would swell the crystal at a fixed shape (which the bulk modulus also assumes), and directions are on the conventional cell's three axes.", "known_errors": "Interstitials' barriers in compounds haven't been checked against measurements. In tests, a final mesh 1.6 times as dense moved 9 barriers by 0.01 eV on average (0.4% of their size, and 0.03 eV at most), and 21 vacancies' formation energies by 0.03 eV on average (1.4% of their size, and 0.13 eV at most). Cells of twice the size moved 14 barriers by 0.09 eV on average (3.0% of their size, and 0.39 eV at most), and 12 vacancies' formation energies by 0.07 eV on average (2.3% of their size, and 0.29 eV at most). VASP in our DFT code's place moved 7 barriers by 0.01 eV on average (0.3% of their size, and 0.02 eV at most), and 4 vacancies' formation energies by 0.01 eV on average (0.3% of their size, and 0.02 eV at most). The search can miss a lower path or form. Of 53 routes that a test searched again, twice as hard and with other potentials, 4 ended with a saddle or a resting form over 0.1 eV lower, and 2 with one that much higher, by up to 23% of the barrier. ", "host": {"name": "NiSi", "structure": "MnP type", "space_group": "Pnma (62)", "r²SCAN lattice constants, Å": [5.113, 3.343, 5.57], "r²SCAN bulk modulus, GPa": 182, "supercell": "96 sites, at least 11.14 Å from their images", "formation energy, eV per atom": {"r²SCAN": -0.47, "PBEsol": -0.59, "RPBE": -0.46, "optB86b-vdW": -0.49}, "r²SCAN mean Bader charges, e": {"Ni": -0.53, "Si": 0.53}, "r²SCAN chemical potentials, in eV from the pure elements'": {"Ni-rich": {"Ni": 0.0, "Si": -0.95}, "Si-rich": {"Ni": -0.95, "Si": 0.0}}}, "values": {"migration barrier, eV": {"r²SCAN": 2.24, "PBEsol": 2.26, "RPBE": 2.05, "optB86b-vdW": 2.18}, "solution energy, eV": {"r²SCAN": 2.83, "PBEsol": 2.67, "RPBE": 2.61, "optB86b-vdW": 2.63}, "highest saddle over the guest's own element, eV": {"r²SCAN": 5.07, "PBEsol": 4.94, "RPBE": 4.65, "optB86b-vdW": 4.81}, "directions": "That barrier is for travel along [0 1 0] or any equivalent.", "migration barrier within the (1 0 0) plane or any equivalent, eV": {"r²SCAN": 2.46, "PBEsol": 2.5, "RPBE": 2.22, "optB86b-vdW": 2.34}, "migration barrier in all three dimensions, eV": {"r²SCAN": 2.52, "PBEsol": 2.5, "RPBE": 2.32, "optB86b-vdW": 2.51}, "agreement": "r²SCAN, PBEsol, RPBE and optB86b-vdW put the migration barrier from 2.05 to 2.26 eV, a spread of 9% of r²SCAN's value."}, "rates": {"about": "Each is log₁₀ of a rate in s⁻¹, as ν exp(−E/kT) with that functional's energy. ν is 2.8 THz, the frequency in a sine-shaped well of the limiting hop's r²SCAN height, length and mass. That leaves out the entropy and the number of equivalent hops, which can add two or more decades, and an error of 0.1 eV is 0.75 decades at 400 °C.", "one interstitial's passages over the highest saddle": {"100 °C": {"r²SCAN": -17.8, "PBEsol": -18.1, "RPBE": -15.2, "optB86b-vdW": -17.0}, "400 °C": {"r²SCAN": -4.3, "PBEsol": -4.5, "RPBE": -2.9, "optB86b-vdW": -3.9}, "800 °C": {"r²SCAN": 1.9, "PBEsol": 1.8, "RPBE": 2.8, "optB86b-vdW": 2.2}}}, "the lowest form, in r²SCAN": {"form": "The guest is on a site of Ni, 0.07 Å from its centre. An atom of Ni (2.5 Å from the guest) lies off the sites, 2.13 Å from an atom of Si.", "guest's nearest atoms' distances, Å": {"Si": [2.42, 2.5, 2.5, 2.61, 2.62, 2.76], "Ni": [2.53, 2.67, 2.68, 2.68, 2.75]}, "guest's Bader charge, e": -0.27, "guest's Bader volume, Å³": 15.3, "guest's moment, μB": 0.0, "relaxation volume, Å³": 21.8, "atoms around the guest (x y z from it, Å)": "Si -1.81 0.00 -1.60; Si 1.69 1.76 -0.56; Si 1.69 -1.76 -0.56; Ni -1.04 0.00 2.31; Si -1.04 -1.95 1.40; Si -1.04 1.95 1.40; Ni -0.08 -1.71 -2.06; Ni -0.07 1.71 -2.06; Ni 2.57 0.00 0.75; Ni -2.67 0.00 0.63; Si 1.13 0.00 2.51; Ni 0.02 3.36 0.04; Ni 0.02 -3.37 0.04; Si 0.89 0.00 -3.28"}, "the highest saddle, in r²SCAN": {"on a hop in which": "the guest moves 1.41 Å", "guest's nearest atoms' distances, Å": {"Si": [2.31, 2.36, 2.57, 2.66], "Ni": [2.37, 2.4, 2.43, 2.51]}, "guest's Bader charge, e": -0.39, "guest's Bader volume, Å³": 15.1, "guest's moment, μB": 0.0, "relaxation volume, Å³": 23.9, "atoms around the guest (x y z from it, Å)": "Si -0.43 -0.79 2.13; Si 2.12 0.86 -0.58; Ni 1.02 -0.93 -1.92; Ni -1.89 -0.92 -1.16; Ni -1.74 1.05 1.35; Ni 0.98 1.07 2.05; Si -0.76 0.79 -2.33; Si -0.01 2.59 0.60; Si 1.77 -2.42 -0.35; Ni 0.88 2.50 -1.63; Ni -1.68 2.48 -0.95; Ni -1.64 -2.50 1.21; Ni 0.96 -2.56 1.90; Si -3.28 0.86 -0.35; Si -0.70 -2.47 -2.29"}, "path": {"about": "Energies here are r²SCAN's with the quicker settings, over form A, which is the lowest with the final ones. These hops can be repeated without end, and each round advances the guest by 3.34 Å along [0 1 0] on average.", "forms": {"A": {"energy, eV": 0.0, "form": "The guest is on a site of Ni, 0.07 Å from its centre. An atom of Ni (2.5 Å from the guest) lies off the sites, 2.13 Å from an atom of Si."}, "B": {"energy, eV": 1.89, "form": "The guest is on a site of Si, 0.31 Å from its centre. An atom of Si (2.2 Å from the guest) lies off the sites, 2.22 Å from an atom of Ni."}, "C": {"energy, eV": 2.01, "form": "The guest lies off the sites, 1.55 Å from the nearest. Empty or shared site: Si (1.6 Å from the guest). An atom of Si (2.3 Å from the guest) lies off the sites, 2.18 Å from an atom of Ni."}}, "hops": [{"from": "B", "to": "C", "in which": "the guest moves 1.41 Å", "top, eV": 2.23}, {"from": "C", "to": "C", "in which": "an atom of Si moves 1.0 Å and an atom of Si moves 1.0 Å", "top, eV": 2.1}, {"from": "C", "to": "B", "in which": "the guest moves 1.41 Å", "top, eV": 2.23}]}, "run_times": ["r²SCAN relaxation of the perfect supercell, in our DFT code (96 atoms): 26 s on 16 vCPUs (AMD EPYC).", "r²SCAN single points at the full cutoff, on the fine mesh with a search for lower electronic states, and on the coarse mesh, in our DFT code, 8 runs (96 to 97 atoms): 859 to 1,167 s each on 16 vCPUs (AMD EPYC).", "single points in PBEsol, RPBE, optB86b-vdW, in our DFT code, 2 runs (96 to 97 atoms): 66 to 869 s each on 8 vCPUs (AMD EPYC).", "relaxations of a reference crystal or molecule in each functional, in our DFT code, 8 runs (1 to 8 atoms): 6 to 66 s each on 8 vCPUs (AMD EPYC).", "a search for forms and paths with the learned potential PET-MAD-S 1.6, which only proposes structures (97 atoms): 2,265 s on 8 vCPUs (AMD EPYC).", "a stretch of the search for the lowest path, which is many r²SCAN relaxations and elastic bands, in our DFT code, 2 runs (97 atoms): 1,256 to 2,819 s each on 16 vCPUs (AMD EPYC)."]}